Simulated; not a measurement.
{"material": "R-3m RbLaS₂(10-14) on F-43m BeSe(110)", "family": "junctions of semiconductors and insulators", "design": {"substrate": "BeSe", "film": "RbLaS2", "fit": 1}, "method": "One abrupt interface between two stoichiometric slabs in vacuum, at 0 K, with the film strained to the substrate. Indices are on the axes of each space group's standard setting. Each crystal was relaxed beforehand in r²SCAN+rVV10 in VASP. The learned potential PET-MAD ranked its faces and endings, and with D3 chose the arrangement, and but for magnetic metals and some other magnets set the film's thinning and inner displacements and each slab's far face, which DFT holds as they are. r²SCAN+rVV10 in our DFT code (PAW, 480 eV, dipole correction) relaxed up to 6 Å on each side of the interface, and the same atoms of each slab alone, for up to three pairs of endings. The values are those of the pair with the highest work of separation less the cost of its two cuts, which is the potential's less what the bare slabs gain in DFT. Band edges are those of the unstrained bulk crystals in HSE06, plus any spin–orbit shift from r²SCAN in VASP, lined up by the atoms' potentials in each slab's middle, and followed to the interface along any field there.", "check_against_measurements": {"summary": "The valence offsets were compared with published measurements on 103 pairs, whatever face was measured, and the conduction offsets on 40, many of them derived from measured gaps. They were 0.91 and 0.93 eV off (root mean square). Half of the valence offsets were within 0.38 eV, but 19 missed by over 1 eV, and the worst by 3.9 eV. Sorted afterwards, those with a face that is said to be made neutral by a partly filled plane, or with a warning of a field, did no better than predicting no change, and those with a gap of over 6 eV were about 1.2 eV off. The work and the dipole are unchecked. About a fifth of the library was added after this comparison: most of its magnets, ordered alloys and semimetals, every crystal of over 24 atoms, and those with Pr, Nd or a noble gas.", "properties": {"valence offset": {"bar": "missed, with a mean error in a change of 0.92 eV, against a bar of 0.35 and 1.76 for predicting no change", "least_change_taken_as_resolved": "0.95 eV"}, "conduction offset": {"bar": "missed, with a mean error in a change of 0.70 eV, against a bar of 0.35 and 1.42 for predicting no change", "least_change_taken_as_resolved": "0.95 eV"}}}, "known_limit": "Our DFT code often warns that a k-mesh, which is shifted off Γ, lacks the crystal's symmetry. For 107 bulk crystals with that warning, the HSE06 gaps were within 0.1 eV of VASP's. Its effect on the slabs is untested.", "warnings": ["Nothing tests how far the two crystals would react in time, or whether this interface could be grown. Other faces, endings or oxygen contents can give very different values."], "substrate": {"formula": "BeSe", "space_group": "F-43m", "lattice_lengths_A": [5.156, 5.156, 5.156], "face": "(110)", "cells_in_the_ending": 1, "outer_planes_before_relaxing": "BeSe, BeSe at 1.8 Å", "on_the_relaxed_bare_face": "each element's outermost atom lies at a depth of 0.0 Å for Se and 0.5 Å for Be", "hse06_gap_eV": 3.34, "r2scan_rvv10_gap_without_spin_orbit_coupling_eV": 3.06, "spin_orbit_coupling_included": true, "bare_ionisation_energy_eV": 6.39, "bare_electron_affinity_eV": 3.05}, "film": {"formula": "RbLaS2", "space_group": "R-3m", "lattice_lengths_A": [4.295, 4.295, 22.82], "face": "(10-14)", "cells_in_the_ending": 1, "outer_planes_before_relaxing": "RbLaS, S at 0.4 Å", "on_the_relaxed_bare_face": "each element's outermost atom lies at a depth of 0.0 Å for Rb, 0.0 Å for S and 0.3 Å for La", "note": "The lattice lengths are the unstrained crystal's, and the bare levels the strained film's.", "hse06_gap_eV": 3.43, "r2scan_rvv10_gap_without_spin_orbit_coupling_eV": 2.92, "spin_orbit_coupling_included": true, "bare_ionisation_energy_eV": 5.21, "bare_electron_affinity_eV": 1.79}, "fit": "3 cells of RbLaS₂(10-14) on 6 of BeSe(110), with [20-2-1] along [1-1-1], in 112.8 Å² and 192 atoms; the film is strained by −1.7% and −2.0% in the plane and +1.1% along its normal", "values": {"valence_offset_eV": 0.23, "conduction_offset_eV": 0.32, "work_of_separation_J_per_m2": 0.35, "shortest_distance_across_A": 2.05, "interface_dipole_eV": -0.94, "alignment": "staggered (type II), with the lower conduction edge in BeSe and the higher valence edge in RbLaS₂"}, "standard_errors": {}, "definitions": {"valence_offset_eV": "The film's valence edge less the substrate's.", "conduction_offset_eV": "The film's conduction edge less the substrate's.", "work_of_separation_J_per_m2": "The energy to part the interface into two relaxed slabs, with the film still strained.", "shortest_distance_across_A": "The shortest distance between an atom of the substrate and one of the film.", "interface_dipole_eV": "How far joining raises the film's levels against the substrate's, from where a common vacuum level puts them."}, "search": ["the learned potential PET-MAD, with D3's dispersion, relaxed 32 placings, and has a work of separation of 0.40 J/m² for this one", "BeSe ends, before relaxing and in one cell of its face, in BeSe, BeSe at 1.8 Å", "RbLaS₂ ends, before relaxing and in one cell of its face, in RbLaS, S at 0.4 Å"], "other_endings": [], "bonding": "shortest distance across 2.05 Å (S–Be, the film's atom first); contacts within 1.17 times their covalent radii and 0.7 Å of both atoms' shortest: S–Be 0.9 per nm² at 2.05 Å, Rb–Se 2.7 per nm² at 3.39–3.91 Å, La–Se 2.7 per nm² at 3.44–3.65 Å, Rb–Be 0.9 per nm² at 3.60 Å", "structure": {"cell_A": [[7.291, 5.156, 0.0], [-7.291, 10.311, 0.0], [0.0, 0.0, 50.4]], "symbols": "Be Se Be Se Be Se Be Se Be Se Be Se Be Se Be Se Be Se Be Se Be Se Be Se Be Se Be Se Be Se Be Se Be Se Be Se Be Se Be Se Be Se Be Se Be Se Be Se Be Se Be Se Be Se Be Se Be Se Be Se Be Se Be Se Be Se Be Se Be Se Be Se Be Se Be Se Be Se Be Se Be Se Be Se Be Se Be Se Be Se Be Se Be Se Be Se Be Se Be Se Be Se Be Se Be Se Be Se Be Se Be Se Be Se Be Se Be Se Be Se S Rb La S S Rb La S S Rb La S S Rb La S S Rb La S S Rb La S S Rb La S S Rb La S S Rb La S S Rb La S S Rb La S S Rb La S S Rb La S S Rb La S S Rb La S S Rb La S S Rb La S S Rb La S", "substrate_atoms": 120, "positions_from_the_learned_potential_A": [[-1.82, 7.36, 7.96], [-3.64, 6.36, 7.41], [-3.64, 5.17, 9.29], [-1.82, 9.03, 9.35], [-1.82, 7.73, 11.18], [-3.64, 6.44, 11.16], [-3.65, 5.16, 12.98], [-1.82, 9.02, 12.98], [-1.82, 7.73, 14.8], [-3.65, 6.44, 14.8], [-3.65, 5.16, 16.62], [-1.82, 9.02, 16.62], [-1.82, 7.73, 18.45], [-3.65, 6.44, 18.45], [-3.64, 5.17, 20.24], [-1.83, 9.02, 20.28], [-1.82, 7.77, 22.14], [-3.64, 6.47, 22.08], [3.66, 9.94, 23.4], [-1.8, 8.99, 24.0], [-1.82, 12.52, 7.96], [-3.64, 11.52, 7.41], [-3.64, 10.32, 9.29], [5.47, 3.87, 9.35], [-1.82, 12.88, 11.18], [-3.64, 11.59, 11.16], [-3.65, 10.31, 12.98], [5.47, 3.87, 12.98], [-1.82, 12.89, 14.8], [-3.65, 11.6, 14.8], [-3.65, 10.31, 16.62], [5.47, 3.87, 16.62], [-1.82, 12.89, 18.45], [-3.65, 11.6, 18.45], [-3.65, 10.33, 20.31], [-1.83, 14.16, 20.29], [-1.88, 12.86, 22.13], [-3.66, 11.55, 22.21], [-3.71, 10.24, 24.15], [5.42, 3.85, 24.0], [1.82, 2.21, 7.96], [0.0, 1.21, 7.41], [0.0, 0.01, 9.29], [1.82, 3.87, 9.35], [1.82, 2.57, 11.18], [0.0, 1.28, 11.16], [0.0, 0.0, 12.98], [1.82, 3.87, 12.98], [1.82, 2.58, 14.8], [0.0, 1.29, 14.8], [0.0, 0.0, 16.62], [1.82, 3.87, 16.62], [1.82, 2.58, 18.45], [0.0, 1.29, 18.45], [0.0, 15.46, 20.23], [1.83, 3.86, 20.27], [1.88, 2.57, 22.1], [0.01, 1.3, 22.07], [-0.02, 15.06, 23.37], [1.84, 3.83, 23.96], [1.82, 7.36, 7.96], [0.0, 6.36, 7.41], [0.0, 5.17, 9.29], [1.82, 9.03, 9.35], [1.82, 7.73, 11.18], [0.0, 6.44, 11.16], [0.0, 5.16, 12.98], [1.82, 9.02, 12.98], [1.82, 7.73, 14.8], [0.0, 6.44, 14.8], [0.0, 5.16, 16.62], [1.82, 9.02, 16.62], [1.82, 7.73, 18.45], [0.0, 6.44, 18.45], [0.01, 5.15, 20.23], [1.82, 9.04, 20.26], [1.82, 7.76, 22.08], [0.0, 6.47, 22.07], [0.01, 4.82, 23.43], [1.85, 8.93, 23.98], [1.82, 12.52, 7.96], [0.0, 11.52, 7.41], [0.0, 10.32, 9.29], [-5.47, 9.03, 9.35], [1.82, 12.88, 11.18], [0.0, 11.59, 11.16], [0.0, 10.31, 12.98], [-5.47, 9.02, 12.98], [1.82, 12.89, 14.8], [-0.0, 11.6, 14.8], [-0.0, 10.31, 16.62], [-5.47, 9.02, 16.62], [1.82, 12.89, 18.45], [-0.0, 11.6, 18.45], [-0.02, 10.32, 20.24], [-5.46, 9.02, 20.26], [1.81, 12.9, 22.08], [-0.01, 11.62, 22.07], [0.02, 9.96, 23.43], [-5.54, 8.91, 23.95], [5.47, 7.36, 7.96], [3.65, 6.36, 7.41], [3.65, 5.17, 9.29], [-1.82, 3.87, 9.35], [5.47, 7.73, 11.18], [3.65, 6.44, 11.16], [3.65, 5.16, 12.98], [-1.82, 3.87, 12.98], [5.47, 7.73, 14.8], [3.65, 6.44, 14.8], [3.65, 5.16, 16.62], [-1.82, 3.87, 16.62], [5.47, 7.73, 18.45], [3.65, 6.44, 18.45], [3.65, 5.14, 20.22], [-1.82, 3.87, 20.26], [-1.81, 2.58, 22.07], [3.64, 6.48, 22.03], [3.63, 4.85, 23.39], [-1.8, 3.79, 23.95], [1.18, 11.79, 42.99], [-5.24, 9.83, 42.98], [-1.52, 12.47, 42.68], [2.92, 2.72, 42.62], [-1.66, 12.37, 39.87], [6.47, 5.23, 39.7], [2.79, 2.62, 39.73], [-4.86, 10.1, 39.51], [-2.09, 9.49, 36.81], [-1.25, 12.66, 36.58], [-4.89, 10.08, 36.58], [6.88, 5.52, 36.36], [-4.93, 10.06, 33.66], [3.2, 2.92, 33.43], [6.84, 5.49, 33.43], [-0.83, 12.96, 33.21], [1.98, 12.37, 30.53], [-4.53, 10.38, 30.23], [-0.84, 12.94, 30.23], [3.65, 3.21, 29.99], [-0.88, 12.85, 27.43], [-4.9, 7.4, 26.91], [-1.27, 9.97, 27.17], [-3.86, 10.88, 26.12], [6.04, 4.92, 42.99], [-0.38, 2.96, 42.98], [3.34, 5.59, 42.68], [0.49, 6.15, 42.62], [3.2, 5.5, 39.87], [4.04, 8.67, 39.7], [0.36, 6.06, 39.73], [-0.0, 3.23, 39.51], [2.78, 2.62, 36.81], [3.61, 5.79, 36.58], [-0.03, 3.21, 36.58], [4.45, 8.95, 36.36], [-0.07, 3.18, 33.66], [0.77, 6.35, 33.43], [4.41, 8.93, 33.43], [4.03, 6.08, 33.21], [6.84, 5.49, 30.52], [0.4, 3.49, 30.4], [4.04, 6.06, 30.25], [1.23, 6.67, 30.15], [3.96, 6.07, 27.36], [-0.06, 0.66, 26.69], [3.6, 3.29, 27.05], [0.85, 3.81, 27.31], [3.61, 8.36, 42.99], [-2.81, 6.4, 42.98], [0.91, 9.03, 42.68], [-1.94, 9.59, 42.62], [0.77, 8.93, 39.87], [1.61, 12.1, 39.7], [-2.07, 9.5, 39.73], [-2.43, 6.67, 39.51], [0.35, 6.05, 36.81], [1.18, 9.22, 36.58], [-2.46, 6.64, 36.58], [2.02, 12.39, 36.36], [-2.5, 6.62, 33.66], [-1.66, 9.79, 33.43], [1.98, 12.36, 33.43], [1.6, 9.52, 33.21], [4.39, 8.91, 30.55], [-2.05, 6.92, 30.37], [1.57, 9.52, 30.29], [-1.28, 10.1, 30.06], [1.5, 9.47, 27.49], [-2.48, 4.06, 27.22], [1.09, 6.58, 27.3], [-1.61, 7.21, 27.22]], "relaxed_positions_A": [[-1.82, 7.36, 7.96], [-3.64, 6.36, 7.41], [-3.64, 5.17, 9.29], [-1.82, 9.03, 9.35], [-1.82, 7.73, 11.18], [-3.64, 6.44, 11.16], [-3.65, 5.16, 12.98], [-1.82, 9.02, 12.98], [-1.82, 7.73, 14.8], [-3.65, 6.44, 14.8], [-3.65, 5.16, 16.62], [-1.82, 9.02, 16.62], [-1.82, 7.73, 18.45], [-3.65, 6.44, 18.45], [-3.64, 5.16, 20.25], [-1.83, 9.01, 20.28], [-1.82, 7.77, 22.16], [-3.64, 6.46, 22.08], [3.66, 9.94, 23.43], [-1.78, 8.99, 24.01], [-1.82, 12.52, 7.96], [-3.64, 11.52, 7.41], [-3.64, 10.32, 9.29], [5.47, 3.87, 9.35], [-1.82, 12.88, 11.18], [-3.64, 11.59, 11.16], [-3.65, 10.31, 12.98], [5.47, 3.87, 12.98], [-1.82, 12.89, 14.8], [-3.65, 11.6, 14.8], [-3.65, 10.31, 16.62], [5.47, 3.87, 16.62], [-1.82, 12.89, 18.45], [-3.65, 11.6, 18.45], [-3.64, 10.33, 20.32], [-1.82, 14.15, 20.29], [-1.88, 12.85, 22.16], [-3.65, 11.55, 22.21], [-3.71, 10.22, 24.2], [5.43, 3.83, 24.02], [1.82, 2.21, 7.96], [0.0, 1.21, 7.41], [0.0, 0.01, 9.29], [1.82, 3.87, 9.35], [1.82, 2.57, 11.18], [0.0, 1.28, 11.16], [0.0, 0.0, 12.98], [1.82, 3.87, 12.98], [1.82, 2.58, 14.8], [0.0, 1.29, 14.8], [0.0, 0.0, 16.62], [1.82, 3.87, 16.62], [1.82, 2.58, 18.45], [0.0, 1.29, 18.45], [0.0, 15.45, 20.24], [1.83, 3.85, 20.27], [1.89, 2.57, 22.13], [0.02, 1.29, 22.08], [-0.02, 15.07, 23.42], [1.86, 3.83, 23.98], [1.82, 7.36, 7.96], [0.0, 6.36, 7.41], [0.0, 5.17, 9.29], [1.82, 9.03, 9.35], [1.82, 7.73, 11.18], [0.0, 6.44, 11.16], [0.0, 5.16, 12.98], [1.82, 9.02, 12.98], [1.82, 7.73, 14.8], [0.0, 6.44, 14.8], [0.0, 5.16, 16.62], [1.82, 9.02, 16.62], [1.82, 7.73, 18.45], [0.0, 6.44, 18.45], [0.01, 5.15, 20.25], [1.82, 9.03, 20.26], [1.83, 7.75, 22.1], [0.0, 6.46, 22.08], [0.02, 4.83, 23.48], [1.85, 8.92, 23.98], [1.82, 12.52, 7.96], [0.0, 11.52, 7.41], [0.0, 10.32, 9.29], [-5.47, 9.03, 9.35], [1.82, 12.88, 11.18], [0.0, 11.59, 11.16], [0.0, 10.31, 12.98], [-5.47, 9.02, 12.98], [1.82, 12.89, 14.8], [0.0, 11.6, 14.8], [0.0, 10.31, 16.62], [-5.47, 9.02, 16.62], [1.82, 12.89, 18.45], [0.0, 11.6, 18.45], [-0.02, 10.31, 20.25], [-5.46, 9.02, 20.26], [1.81, 12.9, 22.11], [-0.01, 11.61, 22.07], [0.03, 9.95, 23.45], [-5.53, 8.89, 23.96], [5.47, 7.36, 7.96], [3.65, 6.36, 7.41], [3.65, 5.17, 9.29], [-1.82, 3.87, 9.35], [5.47, 7.73, 11.18], [3.65, 6.44, 11.16], [3.65, 5.16, 12.98], [-1.82, 3.87, 12.98], [5.47, 7.73, 14.8], [3.65, 6.44, 14.8], [3.65, 5.16, 16.62], [-1.82, 3.87, 16.62], [5.47, 7.73, 18.45], [3.65, 6.44, 18.45], [3.65, 5.14, 20.23], [-1.82, 3.87, 20.26], [-1.8, 2.57, 22.1], [3.66, 6.47, 22.03], [3.64, 4.87, 23.44], [-1.8, 3.78, 23.97], [1.17, 11.81, 43.04], [-5.25, 9.85, 43.03], [-1.53, 12.48, 42.73], [2.91, 2.73, 42.67], [-1.67, 12.39, 39.93], [6.46, 5.24, 39.76], [2.78, 2.64, 39.79], [-4.87, 10.12, 39.57], [-2.09, 9.51, 36.86], [-1.26, 12.68, 36.64], [-4.9, 10.1, 36.64], [6.87, 5.53, 36.41], [-4.94, 10.07, 33.71], [3.19, 2.93, 33.49], [6.84, 5.51, 33.49], [-0.84, 12.97, 33.26], [1.96, 12.38, 30.56], [-4.54, 10.38, 30.33], [-0.85, 12.96, 30.3], [3.63, 3.22, 30.01], [-0.9, 12.87, 27.47], [-4.92, 7.47, 27.04], [-1.28, 10.01, 27.26], [-3.88, 10.88, 26.14], [6.03, 4.93, 43.04], [-0.39, 2.98, 43.03], [3.33, 5.61, 42.73], [0.48, 6.17, 42.67], [3.19, 5.51, 39.93], [4.03, 8.68, 39.76], [0.35, 6.08, 39.79], [-0.01, 3.25, 39.57], [2.77, 2.63, 36.86], [3.6, 5.8, 36.64], [-0.04, 3.22, 36.64], [4.44, 8.97, 36.41], [-0.08, 3.2, 33.71], [0.76, 6.37, 33.49], [4.41, 8.94, 33.49], [4.02, 6.1, 33.26], [6.82, 5.5, 30.54], [0.38, 3.51, 30.44], [4.03, 6.08, 30.31], [1.22, 6.68, 30.18], [3.93, 6.08, 27.35], [-0.06, 0.66, 26.86], [3.58, 3.3, 27.13], [0.82, 3.82, 27.32], [3.6, 8.37, 43.04], [-2.82, 6.41, 43.03], [0.9, 9.04, 42.73], [-1.95, 9.61, 42.67], [0.76, 8.95, 39.93], [1.6, 12.12, 39.76], [-2.08, 9.51, 39.79], [-2.44, 6.68, 39.57], [0.34, 6.07, 36.86], [1.17, 9.24, 36.64], [-2.47, 6.66, 36.64], [2.01, 12.41, 36.41], [-2.51, 6.63, 33.71], [-1.67, 9.8, 33.49], [1.98, 12.38, 33.49], [1.59, 9.54, 33.26], [4.37, 8.92, 30.58], [-2.06, 6.92, 30.44], [1.57, 9.54, 30.36], [-1.29, 10.1, 30.1], [1.47, 9.49, 27.5], [-2.5, 4.07, 27.27], [1.07, 6.6, 27.37], [-1.64, 7.23, 27.26]], "largest_force_eV_per_A": 0.039}, "run_times": ["structure search with the learned potential PET-MAD and D3 (192 atoms): 393 s on 16 vCPUs (AMD EPYC).", "r²SCAN+rVV10 potentials and edges of a bulk crystal in our DFT code, 2 runs (2 to 4 atoms): 5 to 6 s each on 16 vCPUs (AMD EPYC, Intel Xeon).", "HSE06 band edges of a bulk crystal in our DFT code, 2 runs (2 to 4 atoms): 9 to 11 s each on 16 vCPUs (AMD EPYC).", "r²SCAN+rVV10 relaxation of a slab in our DFT code, 3 runs (72 to 192 atoms): 47 to 571 s each on 16 vCPUs (AMD EPYC).", "r²SCAN+rVV10 single point of a slab in our DFT code, 3 runs (72 to 192 atoms): 36 to 216 s each on 16 vCPUs (AMD EPYC)."]}